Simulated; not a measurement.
{"material": "P2₁/c Pt₅Se₄(001) on I222 Ag₂BaSnS₄(001)", "family": "metals on semiconductors and insulators", "design": {"substrate": "Ag2BaSnS4", "film": "Pt5Se4", "fit": 1}, "method": "One abrupt interface between two stoichiometric slabs in vacuum, at 0 K, with the film strained to the substrate. Indices are on the axes of each space group's standard setting. Each crystal was relaxed beforehand in r²SCAN+rVV10 in VASP. The learned potential PET-MAD ranked its faces and endings, and with D3 chose the arrangement, and but for magnetic metals and some other magnets set the film's thinning and inner displacements and each slab's far face, which DFT holds as they are. r²SCAN+rVV10 in our DFT code (PAW, 480 eV, dipole correction) relaxed up to 6 Å on each side of the interface, and the same atoms of each slab alone, for up to three pairs of endings. The values are those of the pair with the highest work of separation less the cost of its two cuts, which is the potential's less what the bare slabs gain in DFT. Band edges are those of the unstrained bulk crystals in HSE06, plus any spin–orbit shift from r²SCAN in VASP, lined up by the atoms' potentials in each slab's middle, and followed to the interface along any field there.", "check_against_measurements": {"summary": "The barriers were compared with published measurements on 249 pairs, whatever face was measured and with a pair's two barriers related by its measured gap, and were 0.45 eV off for electrons and 0.53 for holes (root mean square), with the largest misses on wide gaps. Their differences between two substrates under one metal beat predicting none, though for electrons only narrowly without the gaps of over 5 eV, but those between two metals on one substrate didn't: they were 0.44 eV off against 0.38, though 70% of those measured at 0.2 eV or more had the right sign. The works were compared with those of 62 pairs, mostly from liquid drops on ceramics or glass and then raised by 28% (the median by which the solid metals' calculated surface energies exceed their liquids' measured surface tensions), and were 0.76 J/m² too high on average, most of all on nitrides, SiC and diamond, and their differences were worse than predicting none (1.04 against 0.54 J/m²). The dipole is unchecked. Where two metals' barriers were calculated to differ by 0.65 eV or more, the measured difference was typically a third of that, so a ranking of metals is the calculation's, and may not hold in real contacts. The 25 electron barriers that were calculated at 0.6 eV or less, with 1.5 eV or more for holes, were 0.5 eV too low on average. About a fifth of the library was added after this comparison: most of its magnets, ordered alloys and semimetals, every crystal of over 24 atoms, and those with Pr, Nd or a noble gas. Eleven electron barriers with those metals, seven of them Cr's, were then 0.77 eV off, or 0.43 without Cr on BN, which was 2.2 eV too low. Three more were stopped unfinished.", "properties": {"electron barrier": {"bar": "missed, with an error in a change of substrate of 0.63 eV, against a bar of 0.40 and 1.31 for predicting no change", "least_change_taken_as_resolved": "0.65 eV"}, "hole barrier": {"bar": "missed, with an error in a change of substrate of 0.80 eV, against a bar of 0.40 and 1.71 for predicting no change", "least_change_taken_as_resolved": "0.8 eV"}}, "failed": {"a barrier's change between two metals on one substrate": "an error of 0.44 eV, against a bar of 0.40 and 0.38 for predicting no change", "work of separation": "an error in a change of 1.04 J/m², against a bar of 0.45 and 0.54 for predicting no change"}}, "known_limit": "Against measurements of liquid metals on crystals with a gap, this method's works of separation did worse than predicting no change. They are those of ideal, clean faces, and can be many times the measured ones, above all on diamond, SiC and nitrides.", "warnings": ["Nothing tests how far the two crystals would react in time, or whether this interface could be grown. Other faces, endings or oxygen contents can give very different values."], "caution": "Some of these results are doubtful; see the notes after them.", "substrate": {"formula": "Ag2BaSnS4", "space_group": "I222", "lattice_lengths_A": [6.845, 7.15, 8.089], "face": "(001)", "cells_in_the_ending": 1, "outer_planes_before_relaxing": "AgS₂, BaSn at 1.5 Å, AgS₂ at 3.0 Å", "on_the_relaxed_bare_face": "each element's outermost atom lies at a depth of 0.0 Å for S, 0.1 Å for Ag, 1.2 Å for Sn and 1.5 Å for Ba", "hse06_gap_eV": 1.32, "r2scan_rvv10_gap_without_spin_orbit_coupling_eV": 0.72, "spin_orbit_coupling_included": true, "bare_ionisation_energy_eV": 5.13, "bare_electron_affinity_eV": 3.81}, "film": {"formula": "Pt5Se4", "space_group": "P2_1/c", "lattice_lengths_A": [6.603, 4.636, 11.174], "face": "(001)", "cells_in_the_ending": 1, "outer_planes_before_relaxing": "Pt, Se₂ at 0.3 Å, Pt₃ at 1.9 Å", "on_the_relaxed_bare_face": "each element's outermost atom lies at a depth of 0.0 Å for Se and 0.0 Å for Pt", "note": "The lattice lengths are the unstrained crystal's, and the bare levels the strained film's.", "bare_work_function_eV": 5.45}, "fit": "3 cells of Pt₅Se₄(001) on 2 of Ag₂BaSnS₄(001), with [100] along [100], in 97.9 Å² and 177 atoms; the film is strained by +3.7% and +2.8% in the plane and −3.3% along its normal", "values": {"electron_barrier_eV": 0.89, "hole_barrier_eV": 0.43, "work_of_separation_J_per_m2": 0.6, "shortest_distance_across_A": 2.41, "interface_dipole_eV": 0.75}, "standard_errors": {"electron_barrier_eV": 0.2, "hole_barrier_eV": 0.2, "interface_dipole_eV": 0.2}, "definitions": {"electron_barrier_eV": "The substrate's conduction edge less the Fermi level.", "hole_barrier_eV": "The Fermi level less the substrate's valence edge.", "work_of_separation_J_per_m2": "The energy to part the interface into two relaxed slabs, with the film still strained.", "shortest_distance_across_A": "The shortest distance between an atom of the substrate and one of the film.", "interface_dipole_eV": "How far joining raises the film's levels against the substrate's, from where a common vacuum level puts them.", "standard_errors": "Rough allowances for tied endings, a field in a slab, charge in r²SCAN's bands or a semimetal's gap on the k-mesh. They aren't statistical, and leave out the method's own error."}, "search": ["the learned potential PET-MAD, with D3's dispersion, relaxed 32 placings, and has a work of separation of 0.63 J/m² for this one", "Ag₂BaSnS₄ ends, before relaxing and in one cell of its face, in AgS₂, BaSn at 1.5 Å, AgS₂ at 3.0 Å", "Pt₅Se₄ ends, before relaxing and in one cell of its face, in Pt, Se₂ at 0.3 Å, Pt₃ at 1.9 Å"], "other_endings": [], "bonding": "shortest distance across 2.41 Å (Pt–S, the film's atom first); contacts within 1.17 times their covalent radii and 0.7 Å of both atoms' shortest: Pt–S 4.1 per nm² at 2.41–2.76 Å, Se–Ag 4.1 per nm² at 2.63–2.86 Å, Se–Ba 1.0 per nm² at 3.60 Å", "structure": {"cell_A": [[6.845, 0.0, 0.0], [0.0, 14.3, 0.0], [0.0, 0.0, 53.76]], "symbols": "Ag S S Ba Sn S S Ag Ag S S Ba Sn S S Ag Ag S S Ba Sn S S Ag Ag S S Ba Sn S S Ag Ag S S Ba Sn S S Ag Ag S S Ba Sn S S Ag Ag S S Ba Sn S S Ag Ag S S Ba Sn S S Ag Ag S S Ba Sn S S Ag Ag S S Ba Sn S S Ag Ag S S Ba Sn S S Ag Ag S S Ba Sn S S Ag Pt Se Se Pt Pt Pt Se Se Pt Pt Se Se Pt Pt Pt Se Se Pt Pt Se Se Pt Pt Pt Se Se Pt Pt Se Se Pt Pt Pt Se Se Pt Pt Se Se Pt Pt Pt Se Se Pt Pt Se Se Pt Pt Pt Se Se Pt Pt Se Se Pt Pt Pt Se Se Pt Pt Se Se Pt Pt Pt Se Se Pt Pt Se Se Pt Pt Pt Se Se Pt", "substrate_atoms": 96, "positions_from_the_learned_potential_A": [[6.84, 0.02, 7.53], [4.92, 1.41, 7.46], [1.91, 5.76, 7.46], [0.0, 3.58, 8.97], [3.42, 7.16, 8.7], [4.76, 5.75, 10.16], [2.08, 1.41, 10.17], [6.84, 0.01, 10.48], [3.42, 3.58, 11.29], [1.38, 4.99, 11.52], [5.46, 2.16, 11.52], [3.42, 0.0, 12.88], [0.0, 3.58, 12.88], [1.39, 2.18, 14.26], [5.45, 4.97, 14.26], [3.42, 3.58, 14.4], [0.0, 0.0, 15.4], [4.81, 1.39, 15.54], [2.03, 5.76, 15.54], [0.0, 3.58, 16.92], [3.42, 0.0, 16.92], [4.81, 5.76, 18.3], [2.03, 1.39, 18.3], [0.0, 0.0, 18.45], [3.42, 3.58, 19.44], [1.39, 4.97, 19.59], [5.45, 2.18, 19.59], [3.42, 0.0, 20.97], [0.0, 3.58, 20.97], [1.39, 2.18, 22.35], [5.45, 4.97, 22.35], [3.42, 3.58, 22.49], [0.0, 7.15, 23.49], [4.81, 1.39, 23.63], [2.03, 5.76, 23.63], [0.0, 3.58, 25.01], [3.42, 0.0, 25.01], [4.82, 5.7, 26.31], [2.04, 1.32, 26.51], [6.84, 0.01, 26.63], [3.37, 3.56, 27.65], [1.4, 5.02, 27.48], [5.43, 2.3, 27.98], [3.42, 0.03, 29.3], [6.78, 3.99, 29.09], [1.48, 2.69, 30.39], [5.66, 5.73, 30.3], [3.42, 4.28, 30.61], [6.84, 7.17, 7.53], [4.92, 8.56, 7.46], [1.91, 12.91, 7.46], [0.0, 10.73, 8.97], [3.42, 0.01, 8.7], [4.76, 12.9, 10.16], [2.08, 8.56, 10.17], [6.84, 7.16, 10.48], [3.42, 10.73, 11.29], [1.38, 12.14, 11.52], [5.46, 9.31, 11.52], [3.42, 7.15, 12.88], [0.0, 10.73, 12.88], [1.39, 9.33, 14.26], [5.45, 12.12, 14.26], [3.42, 10.73, 14.4], [0.0, 7.15, 15.4], [4.81, 8.54, 15.54], [2.03, 12.91, 15.54], [0.0, 10.73, 16.92], [3.42, 7.15, 16.92], [4.81, 12.91, 18.3], [2.03, 8.54, 18.3], [0.0, 7.15, 18.45], [3.42, 10.73, 19.44], [1.39, 12.12, 19.59], [5.45, 9.33, 19.59], [3.42, 7.15, 20.97], [0.0, 10.73, 20.97], [1.39, 9.33, 22.35], [5.45, 12.12, 22.35], [3.42, 10.73, 22.49], [0.0, 0.0, 23.49], [4.81, 8.54, 23.63], [2.03, 12.91, 23.63], [0.0, 10.73, 25.01], [3.42, 7.15, 25.01], [4.8, 12.99, 26.52], [2.04, 8.61, 26.31], [0.01, 7.14, 26.47], [3.5, 10.76, 27.66], [1.42, 12.0, 28.01], [5.45, 9.28, 27.47], [3.44, 7.16, 28.77], [0.07, 10.3, 29.1], [1.21, 8.56, 30.28], [5.38, 11.57, 30.42], [3.36, 10.07, 30.6], [6.71, 10.41, 46.28], [1.85, 9.0, 46.3], [4.68, 7.03, 46.19], [1.02, 7.29, 44.67], [5.55, 8.75, 44.63], [3.32, 10.35, 44.71], [6.5, 10.57, 43.17], [2.44, 8.6, 43.17], [4.44, 7.17, 42.85], [1.03, 9.55, 41.24], [3.06, 10.96, 40.94], [5.84, 8.17, 40.85], [2.16, 7.97, 39.41], [6.75, 11.18, 39.39], [4.49, 9.62, 39.38], [0.82, 9.42, 37.93], [3.6, 6.63, 37.86], [5.63, 8.04, 37.55], [2.18, 10.39, 35.93], [4.2, 8.98, 35.61], [0.17, 7.03, 35.54], [3.37, 7.23, 34.06], [1.07, 8.8, 34.09], [5.6, 10.29, 34.08], [1.91, 10.7, 32.72], [4.82, 8.53, 32.45], [0.02, 7.14, 32.26], [6.71, 5.64, 46.28], [1.85, 4.23, 46.3], [4.68, 2.27, 46.19], [1.02, 2.52, 44.67], [5.55, 3.98, 44.63], [3.32, 5.58, 44.71], [6.5, 5.8, 43.17], [2.44, 3.83, 43.17], [4.44, 2.4, 42.85], [1.03, 4.78, 41.24], [3.06, 6.19, 40.94], [5.84, 3.4, 40.85], [2.16, 3.21, 39.41], [6.75, 6.41, 39.39], [4.49, 4.85, 39.38], [0.82, 4.65, 37.93], [3.6, 1.86, 37.86], [5.63, 3.27, 37.55], [2.24, 5.67, 35.92], [4.27, 4.27, 35.61], [0.24, 2.32, 35.61], [3.41, 2.42, 34.17], [1.2, 4.06, 34.11], [5.75, 5.54, 34.04], [2.07, 5.78, 32.55], [4.98, 3.58, 32.6], [0.2, 2.25, 32.39], [6.71, 0.87, 46.28], [1.85, 13.77, 46.3], [4.68, 11.8, 46.19], [1.02, 12.05, 44.67], [5.55, 13.51, 44.63], [3.32, 0.82, 44.71], [6.5, 1.03, 43.17], [2.44, 13.36, 43.17], [4.44, 11.93, 42.85], [1.03, 0.02, 41.24], [3.06, 1.43, 40.94], [5.84, 12.94, 40.85], [2.16, 12.74, 39.41], [6.75, 1.65, 39.39], [4.49, 0.08, 39.38], [0.82, 14.19, 37.93], [3.6, 11.4, 37.86], [5.63, 12.81, 37.55], [2.22, 0.87, 35.99], [4.26, 13.8, 35.69], [0.08, 11.72, 35.61], [3.34, 12.05, 34.17], [1.06, 13.51, 34.22], [5.75, 0.85, 34.18], [2.13, 0.81, 32.74], [4.78, 13.56, 32.58], [6.68, 12.04, 32.41]], "relaxed_positions_A": [[6.84, 0.02, 7.53], [4.92, 1.41, 7.46], [1.91, 5.76, 7.46], [0.0, 3.58, 8.97], [3.42, 7.16, 8.7], [4.76, 5.75, 10.16], [2.08, 1.41, 10.17], [6.84, 0.01, 10.48], [3.42, 3.58, 11.29], [1.38, 4.99, 11.52], [5.46, 2.16, 11.52], [3.42, 0.0, 12.88], [0.0, 3.58, 12.88], [1.39, 2.18, 14.26], [5.45, 4.97, 14.26], [3.42, 3.58, 14.4], [0.0, 0.0, 15.4], [4.81, 1.39, 15.54], [2.03, 5.76, 15.54], [0.0, 3.58, 16.92], [3.42, 0.0, 16.92], [4.81, 5.76, 18.3], [2.03, 1.39, 18.3], [0.0, 0.0, 18.45], [3.42, 3.58, 19.44], [1.39, 4.97, 19.59], [5.45, 2.18, 19.59], [3.42, 0.0, 20.97], [0.0, 3.58, 20.97], [1.39, 2.18, 22.35], [5.45, 4.97, 22.35], [3.42, 3.58, 22.49], [0.0, 7.15, 23.49], [4.81, 1.39, 23.63], [2.03, 5.76, 23.63], [0.0, 3.58, 25.01], [3.42, 0.0, 25.01], [4.83, 5.71, 26.3], [2.03, 1.32, 26.49], [6.84, -0.0, 26.61], [3.37, 3.53, 27.66], [1.42, 5.01, 27.47], [5.44, 2.29, 27.95], [3.45, 0.02, 29.34], [6.78, 3.98, 29.07], [1.48, 2.71, 30.4], [5.63, 5.7, 30.26], [3.44, 4.26, 30.58], [6.84, 7.17, 7.53], [4.92, 8.56, 7.46], [1.91, 12.91, 7.46], [0.0, 10.73, 8.97], [3.42, 0.01, 8.7], [4.76, 12.9, 10.16], [2.08, 8.56, 10.17], [6.84, 7.16, 10.48], [3.42, 10.73, 11.29], [1.38, 12.14, 11.52], [5.46, 9.31, 11.52], [3.42, 7.15, 12.88], [0.0, 10.73, 12.88], [1.39, 9.33, 14.26], [5.45, 12.12, 14.26], [3.42, 10.73, 14.4], [0.0, 7.15, 15.4], [4.81, 8.54, 15.54], [2.03, 12.91, 15.54], [0.0, 10.73, 16.92], [3.42, 7.15, 16.92], [4.81, 12.91, 18.3], [2.03, 8.54, 18.3], [0.0, 7.15, 18.45], [3.42, 10.73, 19.44], [1.39, 12.12, 19.59], [5.45, 9.33, 19.59], [3.42, 7.15, 20.97], [0.0, 10.73, 20.97], [1.39, 9.33, 22.35], [5.45, 12.12, 22.35], [3.42, 10.73, 22.49], [0.0, 0.0, 23.49], [4.81, 8.54, 23.63], [2.03, 12.91, 23.63], [0.0, 10.73, 25.01], [3.42, 7.15, 25.01], [4.81, 12.97, 26.49], [2.03, 8.61, 26.3], [0.01, 7.15, 26.47], [3.51, 10.77, 27.7], [1.42, 11.98, 28.03], [5.44, 9.29, 27.49], [3.43, 7.16, 28.77], [0.08, 10.27, 29.13], [1.18, 8.52, 30.33], [5.38, 11.58, 30.41], [3.36, 10.06, 30.61], [6.71, 10.4, 46.3], [1.85, 9.0, 46.32], [4.69, 7.03, 46.21], [1.02, 7.28, 44.69], [5.55, 8.75, 44.65], [3.32, 10.35, 44.73], [6.51, 10.57, 43.19], [2.44, 8.6, 43.19], [4.44, 7.17, 42.87], [1.03, 9.55, 41.26], [3.06, 10.96, 40.96], [5.84, 8.17, 40.87], [2.17, 7.97, 39.43], [6.76, 11.18, 39.41], [4.5, 9.62, 39.4], [0.82, 9.42, 37.95], [3.61, 6.63, 37.88], [5.63, 8.04, 37.57], [2.18, 10.4, 35.94], [4.22, 9.0, 35.61], [0.19, 7.04, 35.55], [3.38, 7.23, 34.07], [1.06, 8.81, 34.1], [5.6, 10.3, 34.07], [1.89, 10.7, 32.71], [4.8, 8.53, 32.45], [0.01, 7.16, 32.25], [6.71, 5.64, 46.3], [1.85, 4.23, 46.32], [4.69, 2.27, 46.21], [1.02, 2.52, 44.69], [5.55, 3.98, 44.65], [3.32, 5.58, 44.73], [6.51, 5.8, 43.19], [2.44, 3.83, 43.19], [4.44, 2.4, 42.87], [1.03, 4.78, 41.26], [3.06, 6.19, 40.96], [5.84, 3.4, 40.87], [2.17, 3.21, 39.43], [6.76, 6.41, 39.41], [4.5, 4.85, 39.4], [0.82, 4.65, 37.95], [3.61, 1.86, 37.88], [5.63, 3.27, 37.57], [2.25, 5.67, 35.92], [4.27, 4.27, 35.62], [0.24, 2.33, 35.63], [3.4, 2.44, 34.18], [1.17, 4.07, 34.12], [5.75, 5.56, 34.05], [2.06, 5.78, 32.57], [4.97, 3.61, 32.62], [0.15, 2.26, 32.38], [6.71, 0.87, 46.3], [1.85, 13.77, 46.32], [4.69, 11.8, 46.21], [1.02, 12.05, 44.69], [5.55, 13.51, 44.65], [3.32, 0.82, 44.73], [6.51, 1.03, 43.19], [2.44, 13.36, 43.19], [4.44, 11.93, 42.87], [1.03, 0.02, 41.26], [3.06, 1.42, 40.96], [5.84, 12.93, 40.87], [2.17, 12.74, 39.43], [6.76, 1.65, 39.41], [4.5, 0.08, 39.4], [0.82, 14.19, 37.95], [3.61, 11.4, 37.88], [5.63, 12.8, 37.57], [2.22, 0.89, 35.99], [4.25, 13.8, 35.69], [0.1, 11.73, 35.62], [3.32, 12.05, 34.17], [1.04, 13.5, 34.22], [5.74, 0.86, 34.18], [2.08, 0.84, 32.76], [4.77, 13.55, 32.59], [6.67, 12.05, 32.39]], "largest_force_eV_per_A": 0.033}, "notes_on_the_results": {"warnings": ["The Fermi level has reached r²SCAN's own valence band, whose carriers hold it back, so the barriers are less sure. The edges are read just behind the relaxed atoms."]}, "run_times": ["structure search with the learned potential PET-MAD and D3 (177 atoms): 226 s on 16 vCPUs (AMD EPYC).", "r²SCAN+rVV10 potentials and edges of a bulk crystal in our DFT code (8 atoms): 7 s on 16 vCPUs (AMD EPYC).", "HSE06 band edges of a bulk crystal in our DFT code (8 atoms): 9 s on 16 vCPUs (AMD EPYC).", "r²SCAN+rVV10 relaxation of a slab in our DFT code, 3 runs (81 to 177 atoms): 60 to 522 s each on 16 vCPUs (AMD EPYC).", "r²SCAN+rVV10 single point of a slab in our DFT code (177 atoms): 208 s on 60 vCPUs (AMD EPYC).", "r²SCAN+rVV10 single point of a slab in our DFT code, 2 runs (81 to 96 atoms): 125 to 138 s each on 16 vCPUs (AMD EPYC)."]}